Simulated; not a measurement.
{"subject": "Segregation of Zn to the Σ9 (114)[1-10] symmetric tilt boundary of Ir (fcc)", "series": ["Guests at the Σ9 (114)[1-10] symmetric tilt boundary of Ir (fcc), in which the guest changes", "Zn at the grain boundaries of Ir (fcc), in which the boundary changes", "Zn at the Σ9 (114)[1-10] symmetric tilt boundary of fcc metals, in which the host changes"], "method": "Plane-wave PAW r²SCAN, at a cutoff of 570 eV, with no spin–orbit coupling, zero-point energy or entropy. The periodic cell has 200 sites and one guest for every 1.25 nm² of the boundary, 10.9 Å from its images. Its size is fixed, and its second boundary, whose atoms are held, is 11.6 Å away. The learned potential PET-MAD proposed forms at the boundary from 31 starts. r²SCAN relaxed 7 of those forms, mostly the likeliest to be lowest. The perfect crystal, in a cell of 108 sites, was searched likewise. The starts had the guest both on sites and in holes, and an atom that it replaces goes to the perfect crystal. A guest beside a vacancy wasn't tried, and a large one may lie lower there. Relaxations ran to 0.015 eV/Å, looser than the program's default, on 4 k-points with a Gaussian smearing of 0.25 eV. Each energy is a single point on 21 k-points, at a smearing of 0.15 eV, with a search for lower electronic states, extrapolated to no smearing. In those the program solves a few k-points and interpolates to the rest, which isn't its default, and the search's trials take a coarser mesh. The other cells' meshes are about as dense. The other methods are such single points on r²SCAN's lowest structures, scaled to their own volume of Ir: PBEsol (330 eV, lengths × 0.9959) and RPBE (330 eV, lengths × 1.011). Neighbours are an element's atoms up to 1.25 times as far as its nearest. A segregation energy is a form's energy less that of the guest's lowest form in the perfect crystal, so a negative one means that the boundary binds it. Whether the guest would dissolve or precipitate isn't tested.", "known_errors": "In our tests on 14 cases in metals, twice the area moved the lowest segregation energy by 0.04 eV on average (6% of the mean size, and at most 0.20 eV), and the change in the work of separation by 0.05 eV on average (5% of the mean size, and at most 0.39 eV). Harder searches on other potentials found a form over 0.05 eV lower, in the bulk or at the boundary, in none of 40 random cases, and on the faces in 1 of 40.", "lab_check": "This sort missed its lab check, of segregation energies in metals. Differences between guests' enthalpies in one metal were off by 0.43 eV, or 139% of their measured size. The median of three of our higher-energy boundaries stood for a polycrystal. Ours is the lowest site's energy at 0 K, while a measurement is made hot, and averages over many sites.", "clean_boundary": {"method": "r²SCAN", "crystal": "fcc", "sigma": 9, "disorientation_deg": 38.94, "energy_J_m2": 1.63, "excess_volume_A": 0.31, "work_of_separation_J_m2": 4.76, "roomiest_hole_radius_A": 2.07, "roomiest_hole_radius_in_the_bulk_A": 1.92, "repeat_in_coincidence_cells": 1, "found_by": "A search of 18,417 trials on interatomic potentials, ranked by the learned PET-MAD, varied the grains' slide, the boundary's number of atoms and its repeat, at the crystal's composition. r²SCAN relaxed the lowest candidates, and this is the lowest of those that ended soundly, or the simplest that ties with it. Another form lies within 3% of its energy."}, "in_the_perfect_crystal": [{"form": "in place of Ir", "r²SCAN": {"site_without_the_guest": {"neighbours": "12 Ir at a mean 2.72 Å", "Voronoi_volume_A3": 14.2}, "guest_to_neighbours_A": {"Ir": [2.72, 2.72, 2.72, 2.72, 2.72, 2.72, 2.72, 2.72, 2.72, 2.72, 2.72, 2.72]}, "guest_Voronoi_volume_A3": 14.3, "largest_move_of_the_host_A": 0.02, "guest_Bader_charge_e": 0.7}}], "at_the_boundary": [{"form": "in place of Ir, 0.5 Å from the plane", "such_places_per_nm2": 3.19, "r²SCAN": {"site_without_the_guest": {"neighbours": "11 Ir at a mean 2.72 Å", "Voronoi_volume_A3": 15.0}, "guest_to_neighbours_A": {"Ir": [2.56, 2.57, 2.61, 2.61, 2.66, 2.66, 2.77, 2.77, 2.99, 2.99, 3.02]}, "guest_Voronoi_volume_A3": 15.2, "largest_move_of_the_host_A": 0.06, "guest_Bader_charge_e": 0.64, "segregation_energy_eV": -0.48}}, {"form": "in place of Ir, 2.2 Å from the plane (the roomiest site)", "such_places_per_nm2": 3.19, "r²SCAN": {"site_without_the_guest": {"neighbours": "11 Ir at a mean 2.76 Å", "Voronoi_volume_A3": 15.8}, "guest_to_neighbours_A": {"Ir": [2.65, 2.71, 2.71, 2.73, 2.73, 2.83, 2.84, 2.84, 2.87, 2.88, 2.92]}, "guest_Voronoi_volume_A3": 16.2, "largest_move_of_the_host_A": 0.08, "guest_Bader_charge_e": 0.72, "segregation_energy_eV": -0.42}}, {"form": "in place of Ir, 3.4 Å from the plane", "such_places_per_nm2": 3.19, "r²SCAN": {"site_without_the_guest": {"neighbours": "11 Ir at a mean 2.71 Å", "Voronoi_volume_A3": 14.7}, "guest_to_neighbours_A": {"Ir": [2.62, 2.65, 2.65, 2.74, 2.74, 2.75, 2.75, 2.76, 2.76, 2.82, 2.82]}, "guest_Voronoi_volume_A3": 15.1, "largest_move_of_the_host_A": 0.07, "guest_Bader_charge_e": 0.65, "segregation_energy_eV": -0.31}}, {"form": "in place of Ir, 2.7 Å from the plane", "such_places_per_nm2": 3.19, "r²SCAN": {"site_without_the_guest": {"neighbours": "11 Ir at a mean 2.67 Å", "Voronoi_volume_A3": 14.2}, "guest_to_neighbours_A": {"Ir": [2.59, 2.59, 2.61, 2.62, 2.63, 2.71, 2.72, 2.72, 2.76, 2.76, 2.81]}, "guest_Voronoi_volume_A3": 14.3, "largest_move_of_the_host_A": 0.04, "guest_Bader_charge_e": 0.64, "segregation_energy_eV": -0.31}}, {"form": "in place of Ir, 3.0 Å from the plane", "such_places_per_nm2": 3.19, "r²SCAN": {"site_without_the_guest": {"neighbours": "11 Ir at a mean 2.68 Å", "Voronoi_volume_A3": 14.2}, "guest_to_neighbours_A": {"Ir": [2.55, 2.6, 2.6, 2.67, 2.67, 2.68, 2.68, 2.75, 2.75, 2.77, 2.83]}, "guest_Voronoi_volume_A3": 14.3, "largest_move_of_the_host_A": 0.07, "guest_Bader_charge_e": 0.65, "segregation_energy_eV": -0.27}}, {"form": "in place of Ir, 1.7 Å from the plane", "such_places_per_nm2": 3.19, "r²SCAN": {"site_without_the_guest": {"neighbours": "12 Ir at a mean 2.73 Å", "Voronoi_volume_A3": 14.3}, "guest_to_neighbours_A": {"Ir": [2.59, 2.59, 2.66, 2.66, 2.7, 2.73, 2.73, 2.73, 2.74, 2.89, 2.91, 2.91]}, "guest_Voronoi_volume_A3": 14.4, "largest_move_of_the_host_A": 0.05, "guest_Bader_charge_e": 0.69, "segregation_energy_eV": -0.12}}, {"form": "in place of Ir, 3.7 Å from the plane (the tightest site)", "such_places_per_nm2": 3.19, "r²SCAN": {"site_without_the_guest": {"neighbours": "12 Ir at a mean 2.71 Å", "Voronoi_volume_A3": 14.1}, "guest_to_neighbours_A": {"Ir": [2.6, 2.63, 2.63, 2.69, 2.69, 2.74, 2.75, 2.75, 2.78, 2.78, 2.83, 2.83]}, "guest_Voronoi_volume_A3": 14.2, "largest_move_of_the_host_A": 0.06, "guest_Bader_charge_e": 0.67, "segregation_energy_eV": 0.03}}], "lowest_form": {"segregation_energy_eV": {"r²SCAN": -0.48, "PBEsol": -0.53, "RPBE": -0.47}, "agreement": "The methods agree on the sign. In r²SCAN, PBEsol and RPBE the boundary binds the guest. They span 0.06 eV, or 11% of the largest."}, "cohesion": {"method": "The cell is parted at the weakest cut that was found for the clean boundary (others may be as weak) by 13 Å of vacuum, with a dipole correction, and relaxed. The change in the work of separation is the guest's energy on the faces less that in its lowest form at the boundary (Rice and Wang's measure), so a positive one strengthens it and a negative one embrittles it. This is ideal brittle parting, with no plasticity, and it matters only as far as the guest gathers there. r²SCAN relaxed 3 of the potential's forms on the faces.", "lab_check": "This sort passed its lab check, of the sign of a guest's effect on cohesion in metals. Most of those measurements are loose, and the size of the change is unchecked.", "doubts": ["Some of these results are doubtful; see the notes after them."], "with_the_guest_in_its_lowest_form_on_or_just_under_either_face": {"form": "added, 0.4 Å beneath the outermost plane of a face, though open to the vacuum", "r²SCAN": {"guest_to_neighbours_A": {"Ir": [2.54, 2.54, 2.61, 2.61, 2.97]}, "largest_move_of_the_host_A": 0.05, "guest_Bader_charge_e": 0.51, "change_in_work_function_eV": -0.16, "segregation_energy_eV": -1.29}, "change_in_work_of_separation_eV_per_guest": {"r²SCAN": -0.81, "PBEsol": -0.9, "RPBE": -0.81}, "at_this_coverage": {"r²SCAN": {"J_m2": -0.1, "percent_of_the_clean_work": -2.2}}, "agreement": "The methods agree on the sign. In r²SCAN, PBEsol and RPBE it lowers the work of separation of the boundary. They span 0.09 eV, or 10% of the largest."}, "with_the_guest_left_where_that_cut_finds_it": {"form": "in place of Ir, in the outermost plane of a face", "r²SCAN": {"site_without_the_guest": {"neighbours": "8 Ir at a mean 2.71 Å"}, "guest_to_neighbours_A": {"Ir": [2.65, 2.65, 2.79, 2.79, 2.79, 2.79, 2.89, 2.89]}, "largest_move_of_the_host_A": 0.07, "guest_Bader_charge_e": 0.5, "change_in_work_function_eV": -0.12, "segregation_energy_eV": -1.06}, "change_in_work_of_separation_eV_per_guest": {"r²SCAN": -0.58, "PBEsol": -0.66, "RPBE": -0.61}, "at_this_coverage": {"r²SCAN": {"J_m2": -0.07, "percent_of_the_clean_work": -1.6}}, "agreement": "The methods agree on the sign. In r²SCAN, PBEsol and RPBE it lowers the work of this parting, which isn't the easiest. They span 0.08 eV, or 12% of the largest."}, "notes_on_the_results": {"doubts": ["The parted cell's thin grains or its second boundary changed as it relaxed. "]}}, "structure": {"about": "The lowest form at the boundary, relaxed in r²SCAN, in Å, from the guest outwards. The boundary is normal to z.", "cell": [[10.875, 0.0, 0.0], [5.438, 11.535, 0.0], [0.0, 0.0, 23.283]], "atoms": "Zn 0.00 0.00 0.00; Ir -1.36 0.78 -2.03; Ir 1.36 0.78 -2.03; Ir 1.35 -0.14 2.24; Ir -1.35 -0.14 2.24; Ir -1.37 -2.25 0.37; Ir 1.37 -2.26 0.37; Ir 2.77 0.08 0.06; Ir -2.77 0.09 0.06; Ir -1.36 2.35 1.26; Ir 1.36 2.35 1.26; Ir 0.00 2.89 -0.89; Ir -1.35 -1.88 -2.61; Ir 1.36 -1.88 -2.61; Ir 0.00 1.78 3.50; Ir 0.00 -3.80 -1.30; Ir 2.72 2.87 -0.89; Ir -2.72 2.88 -0.89; Ir 0.00 -0.02 -4.14; Ir -1.36 -2.69 2.96; Ir 1.36 -2.69 2.96; Ir 0.00 2.59 -3.43; Ir 0.00 -0.81 4.43; Ir 4.07 0.77 -2.06; Ir -4.07 0.77 -2.06; Ir -4.07 -2.22 0.34; Ir 4.08 -2.22 0.34; Ir 0.00 -4.46 1.35; Ir 4.07 -0.13 2.29; Ir -4.07 -0.13 2.29; Ir 2.71 1.79 3.51; Ir -2.72 1.79 3.51; Ir 4.07 2.33 1.26; Ir -4.07 2.33 1.26; Ir -2.72 -3.82 -1.30; Ir 2.72 -3.82 -1.30; Ir 2.71 -0.02 -4.17; Ir -2.71 -0.02 -4.17; Ir 0.00 4.37 2.45; Ir -2.72 2.61 -3.44; Ir 2.72 2.61 -3.44; Ir 1.36 4.99 0.13; Ir -1.36 5.00 0.13; Ir -4.07 -1.88 -2.63; Ir 4.08 -1.88 -2.63; Ir 2.71 -0.81 4.44; Ir -2.71 -0.81 4.44; Ir 2.72 -4.49 1.39; Ir -2.72 -4.49 1.39; Ir 5.44 0.08 0.07; Ir 0.00 -2.53 -4.93; Ir 0.00 5.16 -2.24; Ir 4.08 -2.69 2.95; Ir -4.08 -2.69 2.95; Ir -2.73 4.38 2.45; Ir 2.72 4.38 2.45; Ir 1.36 -4.46 -3.56; Ir -1.36 -4.46 -3.56; Ir 1.36 1.12 5.77; Ir -1.36 1.12 5.77; Ir 1.36 1.92 -5.61; Ir -1.36 1.92 -5.61; Ir 0.00 -3.34 5.19; Ir -2.72 -2.54 -4.93; Ir 2.72 -2.54 -4.93; Ir 1.36 3.72 4.77; Ir -1.36 3.72 4.77; Ir 5.44 2.88 -0.89; Ir -2.72 5.15 -2.25; Ir 2.72 5.15 -2.25; Ir 4.08 5.00 0.13; Ir 1.36 -5.25 3.74; Ir -1.36 -5.25 3.74; Ir 1.36 4.55 -4.59; Ir -1.36 4.55 -4.59; Ir -1.36 -0.60 -6.45; Ir 1.36 -0.60 -6.45; Ir 5.44 1.79 3.52; Ir -2.72 -3.34 5.19; Ir 2.72 -3.34 5.19; Ir -5.44 -3.81 -1.30; Ir -5.44 -0.02 -4.17; Ir 5.44 2.61 -3.44; Ir 1.35 -1.41 6.70; Ir -1.36 -1.41 6.70; Ir -4.08 -4.46 -3.56; Ir -5.44 -0.82 4.46; Ir 4.08 1.12 5.77; Ir -4.08 1.12 5.77; Ir -5.44 -4.49 1.37; Ir 4.08 1.92 -5.62; Ir -4.08 1.92 -5.62; Ir 4.08 3.72 4.77; Ir 5.44 4.36 2.45; Ir -4.08 -5.24 3.75; Ir 4.07 4.55 -4.58; Ir -4.08 -0.60 -6.45; Ir 4.08 -0.60 -6.45; Ir 0.00 3.04 7.05; Ir 0.00 -5.06 -5.86; Ir -5.44 -2.54 -4.93; Ir 5.44 5.16 -2.24; Ir 0.00 3.87 -6.87; Ir 1.36 -3.13 -7.18; Ir -1.36 -3.13 -7.18; Ir 4.07 -1.41 6.69; Ir -4.07 -1.41 6.69; Ir 0.00 1.30 -7.89; Ir 0.00 0.52 8.08; Ir 2.72 3.04 7.05; Ir -2.72 3.04 7.05; Ir -2.72 -5.06 -5.87; Ir 2.72 -5.06 -5.87; Ir -5.44 -3.34 5.19; Ir 0.00 5.66 6.03; Ir 2.72 3.87 -6.87; Ir -2.72 3.87 -6.87; Ir 6.80 5.00 0.13; Ir 2.72 1.30 -7.90; Ir -2.72 1.30 -7.90; Ir 2.72 0.52 8.08; Ir -2.72 0.52 8.08; Ir -1.36 -3.93 7.47; Ir 1.36 -3.93 7.47; Ir 2.72 5.67 6.03; Ir -2.72 5.67 6.03; Ir 0.00 -1.25 -8.69; Ir -4.08 -3.13 -7.18; Ir -6.80 -4.46 -3.56; Ir 6.80 3.72 4.77; Ir 2.71 -1.25 -8.69; Ir -2.72 -1.25 -8.69; Ir 0.00 -2.07 9.01; Ir -6.80 -5.24 3.75; Ir -4.08 -3.93 7.47; Ir 6.80 4.55 -4.58; Ir 5.44 3.04 7.05; Ir -5.44 -5.06 -5.87; Ir 5.44 3.87 -6.87; Ir -2.72 -2.07 9.00; Ir 2.72 -2.07 9.00; Ir 5.44 1.30 -7.89; Ir 1.36 4.98 8.20; Ir -1.36 4.98 8.20; Ir 5.44 0.52 8.08; Ir 1.36 2.43 9.40; Ir -1.36 2.43 9.40; Ir 1.36 3.22 -9.19; Ir -1.36 3.22 -9.19; Ir 5.44 5.66 6.02; Ir -1.36 -5.74 -8.11; Ir 1.36 -5.74 -8.11; Ir 0.00 -3.81 -9.35; Ir -5.44 -1.25 -8.69; Ir -6.80 -3.13 -7.18; Ir 1.36 0.52 -10.29; Ir -1.36 0.52 -10.29; Ir 1.36 -0.15 10.33; Ir -1.36 -0.15 10.33; Ir 4.08 4.98 8.20; Ir -2.72 -3.81 -9.35; Ir 2.72 -3.81 -9.35; Ir 4.08 2.43 9.40; Ir -4.08 2.43 9.40; Ir 4.08 3.22 -9.19; Ir 0.00 -4.71 9.59; Ir -5.44 -2.07 9.00; Ir -4.08 -5.74 -8.11; Ir -6.80 -3.93 7.47; Ir 2.72 -4.71 9.59; Ir -2.72 -4.71 9.59; Ir 4.08 0.52 -10.29; Ir -4.08 0.52 -10.29; Ir 4.08 -0.15 10.33; Ir -4.08 -0.15 10.33; Ir 0.00 -1.75 -11.30; Ir -5.44 -3.81 -9.35; Ir 0.00 5.26 -10.37; Ir 2.72 -1.75 -11.30; Ir -2.72 -1.75 -11.30; Ir 6.80 4.98 8.20; Ir 0.00 2.60 -11.51; Ir 1.36 4.72 10.75; Ir -1.36 4.72 10.75; Ir 6.80 3.22 -9.19; Ir 2.72 5.26 -10.37; Ir -2.72 5.26 -10.37; Ir -5.44 -4.71 9.59; Ir -6.80 -5.74 -8.11; Ir 2.72 2.60 -11.51; Ir -2.72 2.60 -11.51; Ir 1.36 -4.05 -11.57; Ir -1.36 -4.05 -11.57; Ir 4.08 4.72 10.75; Ir -5.44 -1.75 -11.30; Ir 5.44 5.26 -10.37; Ir -4.08 -4.05 -11.57; Ir 5.44 2.60 -11.51; Ir 6.80 4.72 10.75; Ir -6.80 -4.05 -11.57"}, "run_times": ["relaxations with the learned potential PET-MAD, which propose the guest's sites, 3 runs (108 to 200 atoms): 73 to 214 s each on 16 vCPUs (AMD EPYC, Intel Xeon).", "r²SCAN relaxation, 3 runs (108 to 109 atoms): 135 to 314 s each on 8 vCPUs (AMD EPYC).", "r²SCAN single point, with a search for lower electronic states, in the DFT code (108 atoms): 302 s on 16 vCPUs (AMD EPYC).", "r²SCAN single point, with a search for lower electronic states, in the DFT code, 3 runs (108 to 200 atoms): 38 to 125 s each on one H200.", "PBEsol stresses of the perfect crystal, for its lattice, in the DFT code (1 atoms): 5 s on 16 vCPUs (AMD EPYC).", "PBEsol single point, with a search for lower electronic states, in the DFT code, 2 runs (108 atoms): 139 to 242 s each on 8 vCPUs (AMD EPYC).", "RPBE stresses of the perfect crystal, for its lattice, in the DFT code (1 atoms): 5 s on 16 vCPUs (AMD EPYC).", "RPBE single point, with a search for lower electronic states, in the DFT code, 2 runs (108 atoms): 145 to 286 s each on 8 vCPUs (AMD EPYC).", "r²SCAN relaxation, 2 runs (200 atoms): 14 to 30 s each on one H200.", "r²SCAN relaxation, 8 runs (200 atoms): 326 to 719 s each on 16 vCPUs (AMD EPYC, Intel Xeon, Intel Xeon 6975P-C).", "r²SCAN single point, with a search for lower electronic states, in the DFT code, 9 runs (200 to 201 atoms): 74 to 143 s each on one H100.", "PBEsol single point, with a search for lower electronic states, in the DFT code, 3 runs (200 to 201 atoms): 31 to 42 s each on one H100.", "PBEsol single point, with a search for lower electronic states, in the DFT code, 2 runs (200 atoms): 32 to 39 s each on one H200.", "RPBE single point, with a search for lower electronic states, in the DFT code, 3 runs (200 to 201 atoms): 39 to 45 s each on one H100.", "RPBE single point, with a search for lower electronic states, in the DFT code, 2 runs (200 atoms): 35 to 47 s each on one H200.", "r²SCAN relaxation, 4 runs (200 to 201 atoms): 24 to 28 s each on one H100."]}